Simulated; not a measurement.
{"formula": "CdGaSbSe", "space_group": "R3m", "property": "lattice thermal conductivity", "of": {"temperature_K": 600}, "method": {"name": "the phonons' Boltzmann equation with three-phonon, four-phonon and isotope scattering, and wave-like tunnelling between branches, on forces from r²SCAN+rVV10", "program": "The DFT code, phono3py 4.13 and FourPhonon 1.3, with our own scripts for the force constants", "known_error": "In our test of r²SCAN near 300 K on 44 crystals that are bonded in three dimensions, it lay typically 13% above single crystals' measured values and 50% above polycrystals', and one in ten was off by a factor of 2."}, "notes": ["The crystal is taken as perfectly ordered, and any mixing of its elements on one kind of site, as in a solid solution, would usually lower the conductivity, and greatly if their masses differ widely.", "The conductivity is a mean over directions, for the perfect lattice as it is at 0 K, whether or not that survives to this temperature.", "The force constants were fitted to the forces in 150 randomly displaced supercells, with Born charges found by perturbation theory with r²SCAN.", "The strongest bonds set the cubic forces' share, which says little of a loosely held atom.", "The carriers' medians are weighted by the heat that each mode carries, and that of the free path needn't be the product of the other two. These medians follow whichever modes still carry the heat, so more scattering can raise them.", "Branches are counted from the lowest at each wavevector.", "The phonons' mesh has 3,249 wavevectors, and a listed mode's share of the heat is that of all its equivalent wavevectors together. The modes nearest Γ also stand for the longer waves that the mesh misses, so their shares, and those of the lowest frequencies, depend on the mesh. The four-phonon rates are sampled at random, so the lifetime and share of a mode that is scattered mostly that way can be far off.", "Tunnelling between branches is in the conductivity, and is left out of the shares of the heat and of the medians.", "The grains' walls are taken to scatter every phonon. The values by axis within one grain have the bulk crystal's tunnelling.", "Wavevectors q are in the reciprocal axes of the conventional cell.", "The values leave out spin–orbit coupling.", "The remaining notes are on the crystal's structure and ground state.", "Without spin–orbit coupling, a narrow gap in r²SCAN+rVV10 of a compound of Sb, Te, Hg or Tl can be too wide as well as too narrow.", "With spin–orbit coupling a gap in r²SCAN+rVV10 is usually too narrow, so it needn't be nearer the real one than the gap without."], "values": {"conductivity_W_per_m_K": 3.7, "conductivity_by_axis_W_per_m_K": {"a": 3.9, "b": 3.9, "c": 3.4}, "isotopically_pure_conductivity_W_per_m_K": 3.7, "conductivity_in_100_nm_grains_W_per_m_K": 2.3, "conductivity_by_axis_within_one_100_nm_grain_W_per_m_K": {"a": 2.5, "b": 2.5, "c": 1.9}, "frequency_below_which_heat_is_carried_in_100_nm_grains_cm-1": {"50%": 49, "90%": 94}, "percent_of_heat_by_the_lowest_three_branches_in_100_nm_grains": 60, "lattice_thermal_diffusivity_mm2_per_s": 2.6, "isochoric_heat_capacity_MJ_per_m3_K": 1.44, "heat_carriers": {"median_free_path_nm": 46, "median_speed_km_per_s": 2.0, "median_lifetime_ps": 25, "percent_of_heat_capacity_that_carries_half_the_heat": 1.2}, "frequency_below_which_heat_is_carried_cm-1": {"50%": 34, "90%": 78}, "percent_of_heat_by_frequency_cm-1": {"0 to 20": 27, "20 to 40": 32, "40 to 60": 18, "60 to 80": 14, "80 to 100": 4, "100 to 120": 2, "over 120": 4}, "percent_of_heat_by_branch": {"1": 23, "2": 27, "3": 23, "4": 10, "5": 14, "6": 2, "7 to 12": 2}, "modes_that_carry_the_most_heat": [{"branch": 3, "at": "q = (1/19, 0, 0)", "equivalent_wavevectors": 6, "frequency_cm-1": 19, "speed_km_per_s": 4.0, "lifetime_ps": 94, "percent_of_heat": 4.8}, {"branch": 2, "at": "q = (1/19, 0, 0)", "equivalent_wavevectors": 6, "frequency_cm-1": 10, "speed_km_per_s": 2.1, "lifetime_ps": 300, "percent_of_heat": 4.3}, {"branch": 1, "at": "q = (1/19, 0, 0)", "equivalent_wavevectors": 6, "frequency_cm-1": 8, "speed_km_per_s": 2.0, "lifetime_ps": 270, "percent_of_heat": 3.3}, {"branch": 3, "at": "q = (1/19, 0, 1/3)", "equivalent_wavevectors": 6, "frequency_cm-1": 26, "speed_km_per_s": 3.8, "lifetime_ps": 48, "percent_of_heat": 2.1}, {"branch": 3, "at": "q = (0, 1/19, 1/3)", "equivalent_wavevectors": 6, "frequency_cm-1": 28, "speed_km_per_s": 3.9, "lifetime_ps": 41, "percent_of_heat": 1.9}, {"branch": 3, "at": "q = (1/19, 1/19, 1/3)", "equivalent_wavevectors": 12, "frequency_cm-1": 37, "speed_km_per_s": 3.5, "lifetime_ps": 26, "percent_of_heat": 1.6}, {"branch": 1, "at": "q = (1/19, 0, 1/3)", "equivalent_wavevectors": 6, "frequency_cm-1": 15, "speed_km_per_s": 2.1, "lifetime_ps": 110, "percent_of_heat": 1.5}, {"branch": 2, "at": "q = (1/19, 0, 1/3)", "equivalent_wavevectors": 6, "frequency_cm-1": 16, "speed_km_per_s": 2.1, "lifetime_ps": 110, "percent_of_heat": 1.5}], "heat_capacity_weighted_anharmonic_linewidth_percent_of_frequency": 3.5, "cubic_forces_at_classical_thermal_displacements_percent_of_harmonic": 27, "four_phonon_percent_of_heat_carrying_phonons_scattering": 31, "tunnelling_percent_of_conductivity": 2}, "structure": {"cell": {"a": 4.305, "c": 21.238}, "sites": [["Cd", "3a", 0, 0, 0], ["Ga", "3a", 0, 0, 0.4956], ["Sb", "3a", 0, 0, 0.8692], ["Se", "3a", 0, 0, 0.3799]], "relaxed_in": "r²SCAN+rVV10", "starting_structure": "a guess, made by putting other elements into a structure that a learned potential had relaxed, and scaling its cell"}, "ground_state": {"method": "r²SCAN+rVV10", "program": "dft", "energy_above_hull_meV_per_atom": 13, "magnetic_order": "none"}, "notes_on_the_results": {"notes": ["The conductivity would be 49% higher without four-phonon scattering, and 2% lower in the relaxation-time approximation.", "Our own correction for the longest sound waves, which phono3py's mesh samples poorly, gives 11% of the conductivity.", "Tunnelling isn't calculated again for the mean values without four-phonon scattering, with one isotope of each element and in grains, but is held at 0.09 W/(m K).", "By the fitted force constants, the lowest optical mode at Γ is 39 cm⁻¹, moving the atoms mostly perpendicular to c, with 35% of its kinetic energy on Cd, 32% on Sb, 18% on Ga and 15% on Se; and the lowest mode of the waves that double the cell, at q = (0, 0, 3/2), is 29 cm⁻¹, moving the atoms mostly perpendicular to c, with 31% of its kinetic energy on Cd, 31% on Sb, 20% on Ga and 19% on Se. Under 40 cm⁻¹ the fit can be off by tens of cm⁻¹, and can hide a weak instability.", "A separate calculation of its harmonic spectrum, by frozen waves, found no imaginary mode at its own wavevectors."]}, "run_times": {"this_property": ["Drawing of randomly displaced supercells: 2 s on 4 vCPUs (Intel Xeon).", "r²SCAN+rVV10 single point, 78 runs: from 8 s (20 atoms, 18 k-points) to 26 s (28 atoms, 12 k-points) on 16 vCPUs, summing to 16 min.", "r²SCAN+rVV10 single point, 76 runs: from 9 s (16 atoms, 2×2×2 k-mesh) to 28 s (28 atoms, 8 k-points) on 4 vCPUs (AMD EPYC), summing to 25 min.", "r²SCAN DFPT permittivity and Born charges with their ground state (4 atoms, 392 k-points, further k-points of its own for the field's response): 45 s on 16 vCPUs (AMD EPYC).", "phono3py and FourPhonon, phonon Boltzmann transport with three-phonon scattering and randomly sampled four-phonon processes, after a fit of force constants to given forces (4 atoms, 3,249 three-phonon q-points): 1.9 min on 16 vCPUs (Intel Xeon).", "Together these used 6.6 vCPU-hours."]}}